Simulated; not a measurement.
{"title": "A radical breaks one of a surface atom's bonds (the etchant: H; the surface: amorphous Si₃N₄ with 4.3 F and 4.3 NH per nm²; the site: 2; the bond: to *N (a back bond); the atom's end groups: F₃; the atom's bonds to the solid: 1; the atom that the radical attacks: the reacting one; the earlier steps: 2 × HF)", "sort": "a radical breaks one of a surface atom's bonds", "series": [{"series": "A radical breaks one of a surface atom's bonds (the surface: amorphous Si₃N₄ with 4.3 F and 4.3 NH per nm²; the site: 2; the bond: to *N (a back bond); the atom's end groups: F₃; the atom's bonds to the solid: 1; the atom that the radical attacks: the reacting one; the earlier steps: 2 × HF)", "what_changes": "the etchant", "here": "H"}, {"series": "A radical breaks one of a surface atom's bonds (the etchant: H; the surface: amorphous Si₃N₄ with 4.3 F and 4.3 NH per nm²; the site: 2; the bond: to *N (a back bond); the atom's end groups: F₃; the atom's bonds to the solid: 1; the earlier steps: 2 × HF)", "what_changes": "the atom that the radical attacks", "here": "the reacting one"}, {"series": "A radical breaks one of a surface atom's bonds (the etchant: H; the atom's end groups: F₃; the atom's bonds to the solid: 1; the atom that the radical attacks: the reacting one; the earlier steps: 2 × HF; the kind of bond: one to the solid)", "what_changes": "the surface and its site", "here": "amorphous Si₃N₄ with 4.3 F and 4.3 NH per nm²; site 2; (*N)SiF₃; bond to *N (a back bond)"}, {"series": "A radical breaks one of a surface atom's bonds (the etchant: H; the surface: amorphous Si₃N₄ with 4.3 F and 4.3 NH per nm²; the site: 2; the atom's end groups at first: F; the atom that the radical attacks: the reacting one; the kind of bond: one to the solid; the earlier steps' gas: HF)", "what_changes": "the number of earlier steps on that atom", "here": "2, (*N)SiF₃, bond to *N (a back bond)"}], "method": "The structures were to be converged with r²SCAN+rVV10 on a slab, in VASP 6.6.1, after any search for them with a learned potential.", "no_result": "The potential found no product of an earlier step that holds together. ", "run_times": ["search for the lowest product with the learned potential PET-MAD and D3(BJ), 2 runs (97 atoms): 354 to 442 s each on 16 vCPUs (AMD EPYC, Intel Xeon)."]}